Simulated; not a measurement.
{"material": "Pm-3m TbZn(110) on I-43d Bi₄Ge₃O₁₂(110)", "family": "metals on semiconductors and insulators", "design": {"substrate": "Bi4Ge3O12", "film": "TbZn", "fit": 1}, "method": "One abrupt interface between two stoichiometric slabs in vacuum, at 0 K, with the film strained to the substrate. Indices are on the axes of each space group's standard setting. Each crystal was relaxed beforehand in r²SCAN+rVV10 in VASP. The learned potential PET-MAD ranked its faces and endings, and with D3 chose the arrangement, and but for magnetic metals and some other magnets set the film's thinning and inner displacements and each slab's far face, which DFT holds as they are. r²SCAN+rVV10 in our DFT code (PAW, 480 eV, dipole correction) relaxed up to 6 Å on each side of the interface, and the same atoms of each slab alone, for up to three pairs of endings. The values are those of the pair with the highest work of separation less the cost of its two cuts, which is the potential's less what the bare slabs gain in DFT. Band edges are those of the unstrained bulk crystals in HSE06, plus any spin–orbit shift, lined up by the atoms' potentials in each slab's middle, and followed to the interface along any field there. The spin–orbit shifts of Bi₄Ge₃O₁₂ are HSE06's own, on that build. They're how far the whole zone's edges move, against the mean potential, when the coupling is turned on.", "check_against_measurements": {"summary": "The barriers were compared with published measurements on 249 pairs, whatever face was measured and with a pair's two barriers related by its measured gap, and were 0.45 eV off for electrons and 0.53 for holes (root mean square), with the largest misses on wide gaps. Their differences between two substrates under one metal beat predicting none, though for electrons only narrowly without the gaps of over 5 eV, but those between two metals on one substrate didn't: they were 0.44 eV off against 0.38, though 70% of those measured at 0.2 eV or more had the right sign. The works were compared with those of 62 pairs, mostly from liquid drops on ceramics or glass and then raised by 28% (the median by which the solid metals' calculated surface energies exceed their liquids' measured surface tensions), and were 0.76 J/m² too high on average, most of all on nitrides, SiC and diamond, and their differences were worse than predicting none (1.04 against 0.54 J/m²). The dipole is unchecked. Where two metals' barriers were calculated to differ by 0.65 eV or more, the measured difference was typically a third of that, so a ranking of metals is the calculation's, and may not hold in real contacts. The 25 electron barriers that were calculated at 0.6 eV or less, with 1.5 eV or more for holes, were 0.5 eV too low on average. About a fifth of the library was added after this comparison: most of its magnets, ordered alloys and semimetals, every crystal of over 24 atoms, and those with Pr, Nd or a noble gas. Eleven electron barriers with those metals, seven of them Cr's, were then 0.77 eV off, or 0.43 without Cr on BN, which was 2.2 eV too low. Three more were stopped unfinished.", "properties": {"electron barrier": {"bar": "missed, with an error in a change of substrate of 0.63 eV, against a bar of 0.40 and 1.31 for predicting no change", "least_change_taken_as_resolved": "0.65 eV"}, "hole barrier": {"bar": "missed, with an error in a change of substrate of 0.80 eV, against a bar of 0.40 and 1.71 for predicting no change", "least_change_taken_as_resolved": "0.8 eV"}}, "failed": {"a barrier's change between two metals on one substrate": "an error of 0.44 eV, against a bar of 0.40 and 0.38 for predicting no change", "work of separation": "an error in a change of 1.04 J/m², against a bar of 0.45 and 0.54 for predicting no change"}}, "known_limit": "Against measurements of liquid metals on crystals with a gap, this method's works of separation did worse than predicting no change. They are those of ideal, clean faces, and can be many times the measured ones, above all on diamond, SiC and nitrides. Where our DFT code holds a lanthanide's 4f shell in the core, it uses pslibrary's PAW files with an added f projector. That projector was set by agreement with VASP, so a repeat in VASP isn't wholly independent.", "warnings": ["The 4f electrons of Tb are held in the core, as for a trivalent atom, by pslibrary's PAW files with an added f projector that was set by agreement with VASP.", "Only those faces of Bi₄Ge₃O₁₂ that have small cells were tried, so it may have one of lower energy.", "Nothing tests how far the two crystals would react in time, or whether this interface could be grown. Other faces, endings or oxygen contents can give very different values."], "caution": "Some of these results are doubtful; see the notes after them.", "substrate": {"formula": "Bi4Ge3O12", "space_group": "I-43d", "lattice_lengths_A": [10.468, 10.468, 10.468], "face": "(110)", "cells_in_the_ending": 1, "outer_planes_before_relaxing": "Bi, O₂ at 0.5 Å, GeO₂ at 1.1 Å, BiO at 1.3 Å (the cut goes through a plane of Bi₂, and leaves it partly filled, with Bi)", "on_the_relaxed_bare_face": "each element's outermost atom lies at a depth of 0.0 Å for O, 0.1 Å for Bi and 1.4 Å for Ge", "hse06_gap_eV": 4.44, "r2scan_rvv10_gap_without_spin_orbit_coupling_eV": 4.15, "spin_orbit_coupling_included": true, "bare_ionisation_energy_eV": 7.28, "bare_electron_affinity_eV": 2.84}, "film": {"formula": "TbZn", "space_group": "Pm-3m", "lattice_lengths_A": [3.546, 3.546, 3.546], "face": "(110)", "cells_in_the_ending": 1, "outer_planes_before_relaxing": "TbZn, TbZn at 2.5 Å", "on_the_relaxed_bare_face": "each element's outermost atom lies at a depth of 0.0 Å for Zn and 0.0 Å for Tb", "note": "The lattice lengths are the unstrained crystal's, and the bare levels the strained film's.", "bare_work_function_eV": 3.54}, "fit": "4 cells of TbZn(110) on 1 of Bi₄Ge₃O₁₂(110), with [1-1-2] along [1-1-1], in 77.5 Å² and 135 atoms; the film is strained by +4.4% and +4.4% in the plane and −3.1% along its normal", "values": {"electron_barrier_eV": 1.11, "hole_barrier_eV": 3.33, "work_of_separation_J_per_m2": null, "shortest_distance_across_A": 2.11, "interface_dipole_eV": -0.42}, "standard_errors": {}, "definitions": {"electron_barrier_eV": "The substrate's conduction edge less the Fermi level.", "hole_barrier_eV": "The Fermi level less the substrate's valence edge.", "work_of_separation_J_per_m2": "The energy to part the interface into two relaxed slabs, with the film still strained.", "shortest_distance_across_A": "The shortest distance between an atom of the substrate and one of the film.", "interface_dipole_eV": "How far joining raises the film's levels against the substrate's, from where a common vacuum level puts them."}, "search": ["Bi₄Ge₃O₁₂ ends, before relaxing and in one cell of its face, in Bi, O₂ at 0.5 Å, GeO₂ at 1.1 Å, BiO at 1.3 Å (the cut goes through a plane of Bi₂, and leaves it partly filled, with Bi)", "TbZn ends, before relaxing and in one cell of its face, in TbZn, TbZn at 2.5 Å", "the potential has no spin, and was given Y in place of Tb"], "other_endings": null, "bonding": "shortest distance across 2.11 Å (Tb–O, the film's atom first); contacts within 1.17 times their covalent radii and 0.7 Å of both atoms' shortest: Tb–O 18.1 per nm² at 2.11–2.51 Å, Zn–Ge 1.3 per nm² at 2.62 Å, Zn–Bi 3.9 per nm² at 2.80–3.05 Å, Tb–Bi 1.3 per nm² at 3.15 Å", "structure": {"cell_A": [[9.066, 0.0, 0.0], [-3.022, 8.547, 0.0], [0.0, 0.0, 43.2]], "symbols": "Bi O O Ge O O Bi O O Ge O O Bi O O Ge O O Bi Bi O O Ge O O Bi O O Ge O O Bi O O Ge O O Bi Bi O O Ge O O Bi O O Ge O O Bi O O Ge O O Bi Bi O O Ge O O Bi O O Ge O O Bi O O Ge O O Bi Bi O O Ge O O Bi O O Ge O O Bi O O Ge O O Bi Tb Zn Tb Zn Tb Zn Tb Zn Tb Zn Tb Zn Tb Zn Tb Zn Tb Zn Tb Zn Tb Zn Tb Zn Tb Zn Tb Zn Tb Zn Tb Zn Tb Zn Tb Zn Tb Zn Tb Zn", "substrate_atoms": 95, "positions_from_the_learned_potential_A": [[5.07, 5.19, 7.24], [3.77, 3.57, 7.44], [-1.29, 8.08, 7.21], [-0.75, 3.34, 8.17], [-0.35, 1.88, 7.46], [6.66, 3.8, 8.2], [0.61, 7.35, 7.84], [4.49, 0.72, 8.11], [3.97, 7.1, 7.72], [3.78, 2.24, 8.58], [0.28, 4.64, 8.56], [2.1, 2.04, 9.08], [0.72, 0.43, 8.77], [4.86, 5.43, 9.35], [2.05, 6.43, 9.71], [3.72, 6.84, 9.44], [-0.5, 7.62, 9.7], [4.61, 2.66, 10.09], [6.15, 4.17, 10.61], [1.54, 4.26, 10.36], [-0.16, 2.74, 10.61], [4.17, 7.86, 10.79], [-0.71, 6.9, 11.28], [6.66, 6.5, 11.46], [0.08, 5.37, 11.55], [5.02, 0.71, 11.55], [6.56, 2.21, 11.95], [4.6, 4.8, 11.98], [-0.76, 2.14, 12.16], [-0.09, 8.08, 12.4], [-0.09, 0.56, 12.56], [5.04, 7.13, 12.77], [2.07, 4.04, 12.8], [3.97, 2.0, 12.97], [3.78, 3.74, 13.09], [2.93, 8.45, 13.37], [-0.56, 3.11, 13.61], [0.51, 4.98, 14.01], [2.02, 0.7, 14.01], [-2.07, 7.38, 14.41], [4.44, 4.18, 14.65], [2.27, 8.01, 14.94], [2.46, 6.27, 15.05], [0.56, 8.31, 15.22], [6.55, 2.85, 15.25], [-1.61, 4.83, 15.46], [1.42, 3.81, 15.62], [-2.27, 6.41, 15.86], [6.14, 0.47, 16.1], [5.09, 6.51, 16.26], [3.53, 4.99, 16.47], [1.6, 1.16, 16.5], [8.11, 2.28, 16.67], [0.76, 2.67, 16.79], [5.48, 3.44, 17.07], [-1.42, 6.92, 17.31], [3.01, 0.0, 17.71], [7.55, 0.0, 17.71], [3.12, 6.92, 18.11], [0.95, 3.44, 18.35], [5.29, 2.67, 18.64], [3.58, 2.28, 18.75], [6.14, 1.16, 18.92], [-1.0, 4.99, 18.95], [0.56, 6.51, 19.16], [1.6, 0.47, 19.32], [2.25, 6.4, 19.52], [6.06, 3.75, 19.81], [2.91, 4.88, 20.06], [2.04, 2.87, 20.12], [5.04, 8.28, 20.33], [-2.09, 6.31, 20.31], [-2.29, 8.03, 20.48], [-0.09, 4.39, 21.01], [2.3, 7.47, 20.96], [6.57, 0.79, 21.35], [5.04, 5.03, 21.4], [4.33, 2.94, 21.82], [-1.76, 8.37, 22.12], [-0.9, 3.87, 22.48], [8.11, 2.07, 22.5], [6.61, 4.55, 22.89], [0.45, 7.16, 22.14], [3.72, 0.44, 23.3], [3.98, 8.23, 23.33], [4.36, 2.11, 23.37], [0.01, 4.07, 23.95], [3.49, 2.8, 24.77], [1.32, 1.81, 23.19], [4.31, 5.39, 23.55], [1.73, 6.35, 23.63], [3.44, 6.77, 24.28], [0.5, 7.51, 26.26], [5.94, 2.23, 24.16], [6.53, 7.1, 26.08], [1.38, 2.37, 35.98], [1.38, 5.57, 35.99], [2.89, 4.5, 33.6], [-0.13, 3.44, 33.64], [1.38, 2.37, 31.18], [1.38, 5.57, 31.18], [2.77, 4.41, 28.58], [-0.13, 3.55, 29.08], [2.59, 0.94, 25.83], [0.46, 2.61, 26.92], [4.4, 0.23, 35.98], [4.4, 3.44, 35.99], [5.91, 2.37, 33.6], [2.89, 1.3, 33.64], [4.4, 0.23, 31.18], [4.4, 3.44, 31.18], [5.87, 2.45, 28.71], [2.93, 1.35, 28.81], [0.73, 5.51, 25.37], [5.09, 0.2, 27.14], [7.42, 4.51, 35.98], [-1.65, 7.71, 35.99], [-0.13, 6.64, 33.6], [5.91, 5.57, 33.64], [7.42, 4.51, 31.18], [-1.65, 7.71, 31.18], [-0.25, 6.93, 28.52], [5.67, 5.58, 28.64], [7.71, 1.15, 24.79], [-1.51, 4.39, 27.23], [4.4, 6.64, 35.98], [7.42, 1.3, 35.99], [8.93, 0.23, 33.6], [2.89, 7.71, 33.64], [4.4, 6.64, 31.18], [7.42, 1.3, 31.18], [8.73, 0.31, 28.57], [2.97, 7.43, 28.95], [5.52, 4.28, 24.97], [3.76, 6.55, 26.72]], "relaxed_positions_A": [[5.07, 5.19, 7.24], [3.77, 3.57, 7.44], [-1.29, 8.08, 7.21], [-0.75, 3.34, 8.17], [-0.35, 1.88, 7.46], [6.66, 3.8, 8.2], [0.61, 7.35, 7.84], [4.49, 0.72, 8.11], [3.97, 7.1, 7.72], [3.78, 2.24, 8.58], [0.28, 4.64, 8.56], [2.1, 2.04, 9.08], [0.72, 0.43, 8.77], [4.86, 5.43, 9.35], [2.05, 6.43, 9.71], [3.72, 6.84, 9.44], [-0.5, 7.62, 9.7], [4.61, 2.66, 10.09], [6.15, 4.17, 10.61], [1.54, 4.26, 10.36], [-0.16, 2.74, 10.61], [4.17, 7.86, 10.79], [-0.71, 6.9, 11.28], [6.66, 6.5, 11.46], [0.08, 5.37, 11.55], [5.02, 0.71, 11.55], [6.56, 2.21, 11.95], [4.6, 4.8, 11.98], [-0.76, 2.14, 12.16], [-0.09, 8.08, 12.4], [-0.09, 0.56, 12.56], [5.04, 7.13, 12.77], [2.07, 4.04, 12.8], [3.97, 2.0, 12.97], [3.78, 3.74, 13.09], [2.93, 8.45, 13.37], [-0.56, 3.11, 13.61], [0.51, 4.98, 14.01], [2.02, 0.7, 14.01], [-2.07, 7.38, 14.41], [4.44, 4.18, 14.65], [2.27, 8.01, 14.94], [2.46, 6.27, 15.05], [0.56, 8.31, 15.22], [6.55, 2.85, 15.25], [-1.61, 4.83, 15.46], [1.42, 3.81, 15.62], [-2.27, 6.41, 15.86], [6.14, 0.47, 16.1], [5.09, 6.51, 16.26], [3.53, 4.99, 16.47], [1.6, 1.16, 16.5], [8.11, 2.28, 16.67], [0.76, 2.67, 16.79], [5.48, 3.44, 17.07], [-1.42, 6.92, 17.31], [3.01, 0.0, 17.71], [7.55, 0.0, 17.71], [3.12, 6.92, 18.11], [0.95, 3.44, 18.35], [5.29, 2.67, 18.64], [3.58, 2.28, 18.75], [6.14, 1.16, 18.92], [-1.0, 4.99, 18.95], [0.56, 6.51, 19.16], [1.6, 0.47, 19.32], [2.26, 6.43, 19.56], [5.96, 3.77, 19.83], [2.92, 4.85, 19.95], [2.04, 2.89, 20.17], [5.06, 8.34, 20.17], [-2.16, 6.29, 20.24], [-2.31, 8.01, 20.44], [-0.16, 4.25, 20.86], [2.47, 7.41, 20.99], [6.6, 0.75, 21.35], [4.97, 5.05, 21.4], [4.06, 3.11, 21.83], [-1.82, 8.38, 22.05], [-0.89, 3.87, 22.41], [8.2, 2.08, 22.52], [6.6, 4.51, 22.82], [0.42, 7.53, 22.47], [2.53, -0.23, 24.28], [4.2, 8.19, 23.18], [4.12, 1.79, 23.05], [0.2, 4.25, 23.72], [3.49, 2.41, 24.72], [1.28, 1.55, 23.51], [4.14, 5.42, 23.67], [1.8, 6.69, 23.93], [3.55, 6.96, 24.36], [0.89, 7.05, 26.67], [5.8, 2.06, 23.8], [6.76, 6.6, 26.21], [1.31, 1.84, 36.02], [1.31, 5.04, 36.03], [2.83, 3.97, 33.64], [-0.2, 2.91, 33.68], [1.31, 1.84, 31.22], [1.31, 5.04, 31.22], [2.89, 3.93, 28.76], [-0.01, 3.44, 29.0], [3.2, 0.58, 26.11], [0.61, 2.21, 27.0], [4.33, -0.3, 36.02], [4.33, 2.91, 36.03], [5.85, 1.84, 33.64], [2.82, 0.77, 33.68], [4.33, -0.3, 31.22], [4.33, 2.91, 31.22], [5.99, 1.84, 28.65], [2.98, 1.01, 29.01], [1.06, 5.24, 25.4], [5.94, -0.53, 26.66], [7.36, 3.98, 36.02], [-1.71, 7.18, 36.03], [-0.2, 6.11, 33.64], [5.85, 5.04, 33.68], [7.36, 3.98, 31.22], [-1.71, 7.18, 31.22], [-0.02, 6.42, 28.57], [6.05, 5.12, 28.78], [7.51, 1.21, 24.76], [-1.54, 3.81, 27.01], [4.33, 6.12, 36.02], [7.36, 0.77, 36.03], [8.87, -0.3, 33.64], [2.82, 7.18, 33.68], [4.33, 6.11, 31.22], [7.36, 0.77, 31.22], [8.98, -0.2, 28.71], [3.05, 7.3, 29.01], [5.23, 3.98, 24.8], [4.22, 5.89, 27.16]], "largest_force_eV_per_A": 0.066}, "notes_on_the_results": {"warnings": ["Bi₄Ge₃O₁₂'s bare levels, and so the dipole, are those of its partly filled plane, and may be far from a real surface's. So may the line-up, where the crystals hardly bond.", "The joined cell has rearranged, moving an atom of O in Bi₄Ge₃O₁₂ by 2.7 Å and an atom of Zn in TbZn by 3.8 Å, and another search could end elsewhere.", "The crystals have begun to react or mix, and the values include that. These atoms have lost at least half of their shortest bonds to their own crystal, and are bonded to the other: 1 O of Bi₄Ge₃O₁₂ (from Ge to Tb), 1 O of Bi₄Ge₃O₁₂ (from Bi to Tb), 1 Bi of Bi₄Ge₃O₁₂ (from O to Zn) and 3 Tb of TbZn (from Zn to O).", "Alone, the slab of Bi₄Ge₃O₁₂ has rearranged, moving an atom of Ge by 1.2 Å. Its bare levels are that slab's, and the work is measured against it.", "In the joined cell, through much of the slab of TbZn, some distances between neighbours have changed by about 0.8 Å beyond any strain, so it may no longer have the structure that is named.", "The comparison with measurements had no search of the whole zone, and took every spin–orbit shift from r²SCAN, so it doesn't test how the edges of Bi₄Ge₃O₁₂ are found here."], "why_null": "Values of work_of_separation_J_per_m2 and other_endings that aren't known to be sound are left out."}, "run_times": ["structure search with the learned potential PET-MAD and D3 (135 atoms): 423 s on 16 vCPUs (Intel Xeon).", "r²SCAN+rVV10 potentials and edges of a bulk crystal in our DFT code (38 atoms): 28 s on 16 vCPUs (AMD EPYC).", "HSE06 band edges of a bulk crystal in our DFT code (38 atoms): 45 s on 60 vCPUs (AMD EPYC).", "r²SCAN+rVV10 relaxation of a slab in our DFT code, 5 runs (40 to 135 atoms): 26 to 1,042 s each on 16 vCPUs (AMD EPYC, Intel Xeon).", "r²SCAN+rVV10 single point of a slab in our DFT code, 5 runs (40 to 135 atoms): 25 to 474 s each on 16 vCPUs (Intel Xeon).", "HSE06 band edges of Bi₄Ge₃O₁₂, at listed points and over the zone, in our DFT code (38 atoms): 43 s on 16 vCPUs (AMD EPYC).", "HSE06 band edges of Bi₄Ge₃O₁₂ over the zone, without and with spin–orbit coupling, each started from r²SCAN, in our DFT code (38 atoms): 4,048 s on 16 vCPUs (Intel Xeon)."]}